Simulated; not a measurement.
{"material": "Fm-3m ThN(111) on F-43m SiGe(110)", "family": "metals on semiconductors and insulators", "design": {"substrate": "SiGe", "film": "ThN", "fit": 1}, "method": "One abrupt interface between two stoichiometric slabs in vacuum, at 0 K, with the film strained to the substrate. Indices are on the axes of each space group's standard setting. Each crystal was relaxed beforehand in r²SCAN+rVV10 in VASP. The learned potential PET-MAD ranked its faces and endings, and with D3 chose the arrangement, and but for magnetic metals and some other magnets set the film's thinning and inner displacements and each slab's far face, which DFT holds as they are. r²SCAN+rVV10 in our DFT code (PAW, 480 eV, dipole correction) relaxed up to 6 Å on each side of the interface, and the same atoms of each slab alone, for up to three pairs of endings. The values are those of the pair with the highest work of separation less the cost of its two cuts, which is the potential's less what the bare slabs gain in DFT. Band edges are those of the unstrained bulk crystals in HSE06, plus any spin–orbit shift from r²SCAN in VASP, lined up by the atoms' potentials in each slab's middle, and followed to the interface along any field there.", "check_against_measurements": {"summary": "The barriers were compared with published measurements on 249 pairs, whatever face was measured and with a pair's two barriers related by its measured gap, and were 0.45 eV off for electrons and 0.53 for holes (root mean square), with the largest misses on wide gaps. Their differences between two substrates under one metal beat predicting none, though for electrons only narrowly without the gaps of over 5 eV, but those between two metals on one substrate didn't: they were 0.44 eV off against 0.38, though 70% of those measured at 0.2 eV or more had the right sign. The works were compared with those of 62 pairs, mostly from liquid drops on ceramics or glass and then raised by 28% (the median by which the solid metals' calculated surface energies exceed their liquids' measured surface tensions), and were 0.76 J/m² too high on average, most of all on nitrides, SiC and diamond, and their differences were worse than predicting none (1.04 against 0.54 J/m²). The dipole is unchecked. Where two metals' barriers were calculated to differ by 0.65 eV or more, the measured difference was typically a third of that, so a ranking of metals is the calculation's, and may not hold in real contacts. The 25 electron barriers that were calculated at 0.6 eV or less, with 1.5 eV or more for holes, were 0.5 eV too low on average. About a fifth of the library was added after this comparison: most of its magnets, ordered alloys and semimetals, every crystal of over 24 atoms, and those with Pr, Nd or a noble gas. Eleven electron barriers with those metals, seven of them Cr's, were then 0.77 eV off, or 0.43 without Cr on BN, which was 2.2 eV too low. Three more were stopped unfinished.", "properties": {"electron barrier": {"bar": "missed, with an error in a change of substrate of 0.63 eV, against a bar of 0.40 and 1.31 for predicting no change", "least_change_taken_as_resolved": "0.65 eV"}, "hole barrier": {"bar": "missed, with an error in a change of substrate of 0.80 eV, against a bar of 0.40 and 1.71 for predicting no change", "least_change_taken_as_resolved": "0.8 eV"}}, "failed": {"a barrier's change between two metals on one substrate": "an error of 0.44 eV, against a bar of 0.40 and 0.38 for predicting no change", "work of separation": "an error in a change of 1.04 J/m², against a bar of 0.45 and 0.54 for predicting no change"}}, "known_limit": "Against measurements of liquid metals on crystals with a gap, this method's works of separation did worse than predicting no change. They are those of ideal, clean faces, and can be many times the measured ones, above all on diamond, SiC and nitrides. Our DFT code often warns that a k-mesh, which is shifted off Γ, lacks the crystal's symmetry. For 107 bulk crystals with that warning, the HSE06 gaps were within 0.1 eV of VASP's. Its effect on the slabs is untested.", "warnings": ["Nothing tests how far the two crystals would react in time, or whether this interface could be grown. Other faces, endings or oxygen contents can give very different values."], "caution": "Some of these results are doubtful; see the notes after them.", "substrate": {"formula": "SiGe", "space_group": "F-43m", "lattice_lengths_A": [5.53, 5.53, 5.53], "face": "(110)", "cells_in_the_ending": 1, "outer_planes_before_relaxing": "SiGe, SiGe at 2.0 Å", "on_the_relaxed_bare_face": "each element's outermost atom lies at a depth of 0.0 Å for Ge and 0.8 Å for Si", "hse06_gap_eV": 1.01, "r2scan_rvv10_gap_without_spin_orbit_coupling_eV": 0.72, "spin_orbit_coupling_included": true, "bare_ionisation_energy_eV": 5.17, "bare_electron_affinity_eV": 4.17}, "film": {"formula": "ThN", "space_group": "Fm-3m", "lattice_lengths_A": [5.16, 5.16, 5.16], "face": "(111)", "cells_in_the_ending": 1, "outer_planes_before_relaxing": "Th, N at 1.5 Å, Th at 3.0 Å", "on_the_relaxed_bare_face": "each element's outermost atom lies at a depth of 0.0 Å for Th and 1.4 Å for N", "note": "The lattice lengths are the unstrained crystal's, and the bare levels the strained film's.", "bare_work_function_eV": 3.69}, "fit": "11 cells of ThN(111) on 6 of SiGe(110), with [2-31] along [1-1-1], in 129.8 Å² and 244 atoms; the film is strained by +4.5% and −2.1% in the plane and −1.2% along its normal", "values": {"electron_barrier_eV": 0.71, "hole_barrier_eV": 0.3, "work_of_separation_J_per_m2": 2.95, "shortest_distance_across_A": 2.8, "interface_dipole_eV": -1.18}, "standard_errors": {}, "definitions": {"electron_barrier_eV": "The substrate's conduction edge less the Fermi level.", "hole_barrier_eV": "The Fermi level less the substrate's valence edge.", "work_of_separation_J_per_m2": "The energy to part the interface into two relaxed slabs, with the film still strained.", "shortest_distance_across_A": "The shortest distance between an atom of the substrate and one of the film.", "interface_dipole_eV": "How far joining raises the film's levels against the substrate's, from where a common vacuum level puts them."}, "search": ["the learned potential PET-MAD, with D3's dispersion, relaxed 32 placings of 2 pairs of endings, and has a work of separation of 2.84 J/m² for this one", "SiGe ends, before relaxing and in one cell of its face, in SiGe, SiGe at 2.0 Å", "ThN ends, before relaxing and in one cell of its face, in Th, N at 1.5 Å, Th at 3.0 Å", "the far face of SiGe, away from the interface, is capped with hydrogen, which the count of atoms includes"], "other_endings": ["in the same DFT with ThN ending in N, Th at 1.5 Å, N at 3.0 Å, which ranks 1.25 J/m² behind: electron barrier 0.87 eV, hole barrier 0.14 eV, dipole −0.85 eV and work of separation 1.63 J/m², with a bare work function of 4.18 eV for ThN and N–Si nearest across (its joined cell's furthest atom, of N, moved 1.83 Å; less sure, for charge in r²SCAN's own bands, states deep in a bare slab's gap and a rearranged joined cell)"], "bonding": "shortest distance across 2.80 Å (Th–Si, the film's atom first); contacts within 1.17 times their covalent radii and 0.7 Å of both atoms' shortest: Th–Si 10.0 per nm² at 2.80–3.35 Å, Th–Ge 10.8 per nm² at 2.82–3.53 Å", "structure": {"cell_A": [[7.821, 5.53, 0.0], [-7.821, 11.061, 0.0], [0.0, 0.0, 48.0]], "symbols": "Ge Si Ge Si Ge Si Ge Si Ge Si Ge Si Ge Si Ge Si Ge Si Ge Si Ge Si Ge Si H H Ge Si Ge Si Ge Si Ge Si Ge Si Ge Si Ge Si Ge Si Ge Si Ge Si Ge Si Ge Si H H Ge Si Ge Si Ge Si Ge Si Ge Si Ge Si Ge Si Ge Si Ge Si Ge Si Ge Si Ge Si H H Ge Si Ge Si Ge Si Ge Si Ge Si Ge Si Ge Si Ge Si Ge Si Ge Si Ge Si Ge Si H H Ge Si Ge Si Ge Si Ge Si Ge Si Ge Si Ge Si Ge Si Ge Si Ge Si Ge Si Ge Si H H Ge Si Ge Si Ge Si Ge Si Ge Si Ge Si Ge Si Ge Si Ge Si Ge Si Ge Si Ge Si H H N Th N Th N Th N Th N Th N Th N Th N Th N Th N Th N Th N Th N Th N Th N Th N Th N Th N Th N Th N Th N Th N Th N Th N Th N Th N Th N Th N Th N Th N Th N Th N Th N Th N Th N Th N Th N Th N Th N Th N Th N Th N Th N Th N Th", "substrate_atoms": 156, "positions_from_the_learned_potential_A": [[-1.95, 8.28, 7.85], [0.01, 6.93, 7.83], [-3.9, 5.53, 9.77], [-1.95, 9.68, 9.77], [-1.95, 8.3, 11.72], [-3.91, 6.91, 11.72], [3.91, 11.06, 13.68], [-1.96, 9.68, 13.68], [-1.96, 8.3, 15.63], [-3.91, 6.91, 15.63], [-3.91, 11.06, 17.59], [-1.96, 9.68, 17.59], [-1.96, 8.3, 19.54], [-3.91, 6.91, 19.54], [3.91, 11.06, 21.5], [-1.96, 9.68, 21.5], [-1.96, 8.3, 23.45], [-3.91, 6.91, 23.45], [-3.92, 5.55, 25.47], [-1.92, 9.62, 25.48], [-1.94, 8.33, 27.56], [-3.86, 6.85, 27.52], [4.07, 10.8, 29.41], [-1.9, 9.93, 29.46], [-1.95, 9.17, 6.6], [0.01, 6.05, 6.63], [-1.95, 13.81, 7.85], [0.01, 12.46, 7.83], [-3.9, 11.06, 9.77], [5.87, 4.15, 9.77], [-1.95, 13.83, 11.72], [-3.91, 12.44, 11.72], [-3.91, 11.06, 13.68], [-1.96, 15.21, 13.68], [-1.96, 13.83, 15.63], [-3.91, 12.44, 15.63], [3.91, 5.53, 17.59], [-1.96, 15.21, 17.59], [-1.96, 13.83, 19.54], [-3.91, 12.44, 19.54], [-3.91, 11.06, 21.5], [-1.96, 15.21, 21.5], [-1.96, 13.83, 23.45], [-3.91, 12.44, 23.45], [-3.85, 11.04, 25.38], [5.83, 4.23, 25.34], [-1.96, 13.95, 27.28], [-3.87, 12.52, 27.25], [-3.91, 11.46, 29.34], [-1.89, 15.16, 29.35], [-1.95, 14.7, 6.6], [0.01, 11.58, 6.63], [1.96, 2.75, 7.85], [-3.9, 12.46, 7.83], [-7.81, 11.06, 9.77], [1.96, 4.15, 9.77], [1.96, 2.77, 11.72], [0.0, 1.38, 11.72], [0.0, 0.0, 13.68], [1.96, 4.15, 13.68], [1.96, 2.77, 15.63], [0.0, 1.38, 15.63], [-0.0, 5.53, 17.59], [1.96, 4.15, 17.59], [1.96, 2.77, 19.54], [-0.0, 1.38, 19.54], [0.0, 0.0, 21.5], [1.96, 4.15, 21.5], [1.96, 2.77, 23.45], [-0.0, 1.38, 23.45], [-7.78, 11.0, 25.36], [1.89, 4.17, 25.38], [1.92, 2.71, 27.26], [0.02, 1.28, 27.3], [-0.01, 0.08, 29.36], [1.98, 3.8, 29.36], [1.96, 3.64, 6.6], [-3.9, 11.58, 6.63], [1.96, 8.28, 7.85], [3.92, 6.93, 7.83], [0.01, 5.53, 9.77], [1.96, 9.68, 9.77], [1.96, 8.3, 11.72], [0.0, 6.91, 11.72], [-0.0, 5.53, 13.68], [1.96, 9.68, 13.68], [1.96, 8.3, 15.63], [-0.0, 6.91, 15.63], [-0.0, 11.06, 17.59], [1.96, 9.68, 17.59], [1.96, 8.3, 19.54], [0.0, 6.91, 19.54], [-0.0, 5.53, 21.5], [1.96, 9.68, 21.5], [1.96, 8.3, 23.45], [0.0, 6.91, 23.45], [-0.05, 5.57, 25.46], [1.95, 9.65, 25.46], [1.87, 8.3, 27.49], [-0.05, 6.84, 27.54], [-0.05, 5.29, 29.44], [1.68, 9.85, 29.39], [1.96, 9.17, 6.6], [3.92, 6.05, 6.63], [1.96, 13.81, 7.85], [-3.9, 6.93, 7.83], [0.01, 11.06, 9.77], [-5.86, 9.68, 9.77], [-5.86, 8.3, 11.72], [0.0, 12.44, 11.72], [-0.0, 11.06, 13.68], [-5.87, 9.68, 13.68], [1.96, 13.83, 15.63], [-0.0, 12.44, 15.63], [-0.0, 16.59, 17.59], [-5.87, 9.68, 17.59], [1.96, 13.83, 19.54], [-0.0, 12.44, 19.54], [-0.0, 11.06, 21.5], [-5.87, 9.68, 21.5], [1.96, 13.83, 23.45], [-0.0, 12.44, 23.45], [0.02, 11.05, 25.38], [-5.79, 9.67, 25.4], [-5.75, 8.36, 27.4], [0.03, 12.66, 27.15], [-0.0, 11.59, 29.17], [-5.71, 9.78, 29.39], [-5.86, 9.17, 6.6], [-3.9, 6.05, 6.63], [5.87, 8.28, 7.85], [0.01, 1.4, 7.83], [3.92, 5.53, 9.77], [-1.95, 4.15, 9.77], [-1.95, 2.77, 11.72], [3.91, 6.91, 11.72], [3.91, 5.53, 13.68], [-1.96, 4.15, 13.68], [5.87, 8.3, 15.63], [3.91, 6.91, 15.63], [3.91, 11.06, 17.59], [-1.96, 4.15, 17.59], [5.87, 8.3, 19.54], [3.91, 6.91, 19.54], [3.91, 5.53, 21.5], [-1.96, 4.15, 21.5], [5.87, 8.3, 23.45], [3.91, 6.91, 23.45], [3.83, 5.54, 25.4], [-1.98, 4.14, 25.4], [5.83, 8.08, 27.18], [3.8, 6.83, 27.4], [3.8, 5.47, 29.4], [-1.99, 3.6, 29.24], [-1.95, 3.64, 6.6], [0.01, 0.52, 6.63], [-3.16, 8.2, 41.4], [-3.95, 10.19, 40.69], [-5.14, 8.72, 38.8], [-3.05, 8.21, 37.59], [-3.77, 10.21, 36.14], [-5.26, 8.71, 34.66], [-3.06, 8.15, 33.23], [-3.83, 10.11, 31.9], [3.95, 10.21, 41.4], [-4.66, 6.67, 40.69], [1.97, 10.73, 38.8], [4.06, 10.22, 37.59], [-4.49, 6.71, 36.15], [1.92, 10.71, 34.66], [3.99, 10.29, 33.23], [-4.6, 6.77, 31.84], [0.39, 9.2, 41.4], [-0.39, 11.19, 40.69], [-1.59, 9.72, 38.8], [0.5, 9.22, 37.59], [-0.23, 11.23, 36.16], [-1.65, 9.68, 34.67], [0.56, 9.11, 33.21], [-0.25, 11.07, 31.94], [-1.03, 2.16, 41.4], [-1.81, 4.15, 40.69], [4.81, 8.22, 38.8], [-0.92, 2.18, 37.59], [-1.61, 4.19, 36.16], [4.8, 8.21, 34.65], [-0.83, 2.22, 33.17], [-1.69, 4.33, 31.94], [3.24, 6.69, 41.4], [2.45, 8.68, 40.69], [1.26, 7.21, 38.8], [3.35, 6.7, 37.59], [2.67, 8.71, 36.15], [1.23, 7.21, 34.66], [3.43, 6.68, 33.24], [2.83, 8.63, 31.8], [-0.32, 5.68, 41.4], [-1.1, 7.67, 40.69], [-2.3, 6.2, 38.8], [-0.21, 5.7, 37.59], [-0.9, 7.71, 36.15], [-2.35, 6.23, 34.65], [-0.2, 5.75, 33.27], [-0.81, 7.69, 31.66], [-6.01, 10.71, 41.4], [1.03, 1.64, 40.69], [7.66, 5.7, 38.8], [-5.9, 10.73, 37.59], [1.21, 1.67, 36.13], [7.62, 5.69, 34.6], [-6.01, 10.67, 33.16], [1.28, 1.64, 31.73], [-1.74, 15.24, 41.4], [5.3, 6.16, 40.69], [4.1, 4.7, 38.8], [-1.63, 15.25, 37.59], [5.48, 6.21, 36.14], [4.1, 4.69, 34.61], [-1.7, 15.25, 33.16], [5.65, 6.27, 31.69], [2.53, 3.17, 41.4], [1.74, 5.16, 40.69], [0.55, 3.69, 38.8], [2.63, 3.18, 37.59], [1.95, 5.19, 36.16], [0.53, 3.68, 34.66], [2.63, 3.19, 33.21], [1.92, 5.26, 31.89], [1.1, 12.72, 41.4], [0.32, 14.71, 40.69], [-0.88, 13.24, 38.8], [1.21, 12.74, 37.59], [0.48, 14.75, 36.14], [-0.97, 13.22, 34.63], [1.12, 12.72, 33.24], [0.35, 14.62, 31.73], [-2.45, 11.72, 41.4], [-3.23, 13.71, 40.69], [-4.43, 12.24, 38.8], [-2.34, 11.73, 37.59], [-3.07, 13.73, 36.14], [-4.49, 12.22, 34.62], [-2.4, 11.72, 33.18], [-3.16, 13.71, 31.71]], "relaxed_positions_A": [[-1.95, 8.28, 7.85], [0.01, 6.93, 7.83], [-3.9, 5.53, 9.77], [-1.95, 9.68, 9.77], [-1.95, 8.3, 11.72], [-3.91, 6.91, 11.72], [3.91, 11.06, 13.68], [-1.96, 9.68, 13.68], [-1.96, 8.3, 15.63], [-3.91, 6.91, 15.63], [-3.91, 11.06, 17.59], [-1.96, 9.68, 17.59], [-1.96, 8.3, 19.54], [-3.91, 6.91, 19.54], [3.91, 11.06, 21.5], [-1.96, 9.68, 21.5], [-1.96, 8.3, 23.45], [-3.91, 6.91, 23.45], [-3.91, 5.54, 25.46], [-1.92, 9.64, 25.47], [-1.94, 8.35, 27.55], [-3.85, 6.85, 27.51], [4.18, 10.87, 29.45], [-1.92, 9.87, 29.5], [-1.95, 9.17, 6.6], [0.01, 6.05, 6.63], [-1.95, 13.81, 7.85], [0.01, 12.46, 7.83], [-3.9, 11.06, 9.77], [5.87, 4.15, 9.77], [-1.95, 13.83, 11.72], [-3.91, 12.44, 11.72], [-3.91, 11.06, 13.68], [-1.96, 15.21, 13.68], [-1.96, 13.83, 15.63], [-3.91, 12.44, 15.63], [3.91, 5.53, 17.59], [-1.96, 15.21, 17.59], [-1.96, 13.83, 19.54], [-3.91, 12.44, 19.54], [-3.91, 11.06, 21.5], [-1.96, 15.21, 21.5], [-1.96, 13.83, 23.45], [-3.91, 12.44, 23.45], [-3.85, 11.05, 25.39], [5.82, 4.23, 25.35], [-1.98, 13.97, 27.3], [-3.88, 12.51, 27.27], [-3.92, 11.42, 29.36], [-1.87, 15.17, 29.4], [-1.95, 14.7, 6.6], [0.01, 11.58, 6.63], [1.96, 2.75, 7.85], [-3.9, 12.46, 7.83], [-7.81, 11.06, 9.77], [1.96, 4.15, 9.77], [1.96, 2.77, 11.72], [0.0, 1.38, 11.72], [0.0, 0.0, 13.68], [1.96, 4.15, 13.68], [1.96, 2.77, 15.63], [0.0, 1.38, 15.63], [0.0, 5.53, 17.59], [1.96, 4.15, 17.59], [1.96, 2.77, 19.54], [0.0, 1.38, 19.54], [0.0, 0.0, 21.5], [1.96, 4.15, 21.5], [1.96, 2.77, 23.45], [0.0, 1.38, 23.45], [-7.78, 11.0, 25.36], [1.9, 4.16, 25.38], [1.93, 2.72, 27.27], [0.04, 1.26, 27.31], [0.03, 0.08, 29.4], [1.95, 3.82, 29.37], [1.96, 3.64, 6.6], [-3.9, 11.58, 6.63], [1.96, 8.28, 7.85], [3.92, 6.93, 7.83], [0.01, 5.53, 9.77], [1.96, 9.68, 9.77], [1.96, 8.3, 11.72], [0.0, 6.91, 11.72], [0.0, 5.53, 13.68], [1.96, 9.68, 13.68], [1.96, 8.3, 15.63], [0.0, 6.91, 15.63], [0.0, 11.06, 17.59], [1.96, 9.68, 17.59], [1.96, 8.3, 19.54], [0.0, 6.91, 19.54], [0.0, 5.53, 21.5], [1.96, 9.68, 21.5], [1.96, 8.3, 23.45], [0.0, 6.91, 23.45], [-0.03, 5.57, 25.46], [1.96, 9.65, 25.47], [1.89, 8.36, 27.55], [-0.02, 6.86, 27.53], [-0.06, 5.34, 29.46], [1.66, 9.95, 29.46], [1.96, 9.17, 6.6], [3.92, 6.05, 6.63], [1.96, 13.81, 7.85], [-3.9, 6.93, 7.83], [0.01, 11.06, 9.77], [-5.86, 9.68, 9.77], [-5.86, 8.3, 11.72], [0.0, 12.44, 11.72], [0.0, 11.06, 13.68], [-5.87, 9.68, 13.68], [1.96, 13.83, 15.63], [0.0, 12.44, 15.63], [0.0, 16.59, 17.59], [-5.87, 9.68, 17.59], [1.96, 13.83, 19.54], [0.0, 12.44, 19.54], [0.0, 11.06, 21.5], [-5.87, 9.68, 21.5], [1.96, 13.83, 23.45], [0.0, 12.44, 23.45], [0.02, 11.05, 25.38], [-5.79, 9.66, 25.4], [-5.76, 8.35, 27.4], [0.01, 12.66, 27.14], [-0.09, 11.64, 29.18], [-5.69, 9.68, 29.43], [-5.86, 9.17, 6.6], [-3.9, 6.05, 6.63], [5.87, 8.28, 7.85], [0.01, 1.4, 7.83], [3.92, 5.53, 9.77], [-1.95, 4.15, 9.77], [-1.95, 2.77, 11.72], [3.91, 6.91, 11.72], [3.91, 5.53, 13.68], [-1.96, 4.15, 13.68], [5.87, 8.3, 15.63], [3.91, 6.91, 15.63], [3.91, 11.06, 17.59], [-1.96, 4.15, 17.59], [5.87, 8.3, 19.54], [3.91, 6.91, 19.54], [3.91, 5.53, 21.5], [-1.96, 4.15, 21.5], [5.87, 8.3, 23.45], [3.91, 6.91, 23.45], [3.83, 5.56, 25.4], [-1.96, 4.14, 25.4], [5.86, 8.08, 27.18], [3.81, 6.85, 27.42], [3.8, 5.5, 29.43], [-1.98, 3.59, 29.24], [-1.95, 3.64, 6.6], [0.01, 0.52, 6.63], [-3.17, 8.17, 41.51], [-3.95, 10.16, 40.8], [-5.15, 8.69, 38.91], [-3.06, 8.19, 37.7], [-3.78, 10.19, 36.29], [-5.23, 8.68, 34.75], [-3.08, 8.12, 33.24], [-3.81, 10.1, 31.94], [3.94, 10.18, 41.51], [-4.66, 6.64, 40.8], [1.96, 10.7, 38.91], [4.05, 10.2, 37.7], [-4.51, 6.65, 36.26], [1.91, 10.67, 34.73], [4.0, 10.21, 33.28], [-4.62, 6.72, 31.87], [0.39, 9.18, 41.51], [-0.4, 11.17, 40.8], [-1.59, 9.7, 38.91], [0.5, 9.19, 37.7], [-0.21, 11.21, 36.27], [-1.66, 9.67, 34.76], [0.48, 9.09, 33.26], [-0.22, 11.03, 31.93], [-1.03, 2.14, 41.51], [-1.82, 4.13, 40.8], [4.81, 8.19, 38.91], [-0.93, 2.15, 37.7], [-1.64, 4.17, 36.27], [4.8, 8.17, 34.73], [-0.87, 2.16, 33.22], [-1.65, 4.26, 31.93], [3.23, 6.66, 41.51], [2.45, 8.65, 40.8], [1.25, 7.18, 38.91], [3.34, 6.68, 37.7], [2.66, 8.69, 36.25], [1.22, 7.19, 34.72], [3.4, 6.66, 33.24], [2.8, 8.64, 31.81], [-0.32, 5.66, 41.51], [-1.11, 7.65, 40.8], [-2.3, 6.18, 38.91], [-0.21, 5.67, 37.7], [-0.91, 7.66, 36.26], [-2.37, 6.2, 34.72], [-0.21, 5.73, 33.29], [-0.96, 7.7, 31.78], [-6.01, 10.68, 41.51], [1.03, 1.61, 40.8], [7.65, 5.68, 38.91], [-5.9, 10.7, 37.7], [1.2, 1.64, 36.26], [7.61, 5.66, 34.71], [-6.02, 10.65, 33.21], [1.26, 1.64, 31.82], [-1.74, 15.21, 41.51], [5.29, 6.14, 40.8], [4.1, 4.67, 38.91], [-1.64, 15.22, 37.7], [5.47, 6.16, 36.25], [4.07, 4.66, 34.69], [-1.72, 15.19, 33.21], [5.62, 6.22, 31.74], [2.52, 3.14, 41.51], [1.74, 5.13, 40.8], [0.54, 3.66, 38.91], [2.63, 3.16, 37.7], [1.93, 5.16, 36.27], [0.52, 3.66, 34.72], [2.67, 3.16, 33.21], [1.91, 5.22, 31.9], [1.1, 12.7, 41.51], [0.32, 14.69, 40.8], [-0.88, 13.22, 38.91], [1.21, 12.71, 37.7], [0.45, 14.71, 36.25], [-0.96, 13.18, 34.7], [1.11, 12.72, 33.26], [0.38, 14.66, 31.8], [-2.46, 11.69, 41.51], [-3.24, 13.68, 40.8], [-4.44, 12.21, 38.91], [-2.35, 11.71, 37.7], [-3.08, 13.72, 36.25], [-4.5, 12.18, 34.72], [-2.41, 11.72, 33.24], [-3.12, 13.65, 31.78]], "largest_force_eV_per_A": 0.039}, "notes_on_the_results": {"warnings": ["Alone, the slab of SiGe has states deep in its gap, as a face that isn't fully reconstructed does. Its bare levels, the dipole and the work may therefore be far from a real surface's, and so may the line-up where the crystals hardly bond."]}, "run_times": ["structure search with the learned potential PET-MAD and D3 (244 atoms): 678 s on 16 vCPUs (AMD EPYC).", "r²SCAN+rVV10 potentials and edges of a bulk crystal in our DFT code (2 atoms): 3 s on 16 vCPUs (AMD EPYC).", "HSE06 band edges of a bulk crystal in our DFT code (2 atoms): 4 s on 16 vCPUs (AMD EPYC).", "r²SCAN+rVV10 relaxation of a slab in our DFT code, 5 runs (88 to 244 atoms): 173 to 1,884 s each on 16 vCPUs (AMD EPYC).", "r²SCAN+rVV10 single point of a slab in our DFT code, 3 runs (156 to 244 atoms): 141 to 546 s each on 60 vCPUs (Intel Xeon).", "r²SCAN+rVV10 single point of a slab in our DFT code, 2 runs (88 atoms): 132 to 214 s each on 16 vCPUs (AMD EPYC, Intel Xeon)."]}